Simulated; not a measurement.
{"reaction": "Ru(MeCp)2 + NH2 → Ru(cyclo[C(CH2)CHCHCHCH])(MeCp) + NH3", "what": "Abstraction in the gas: NH2 takes H from C.", "abbreviations": {"MeCp": "methylcyclopentadienyl, C6H7"}, "about": "One reaction of two uncharged molecules in the gas. The first is a precursor for atomic layer or chemical vapour deposition, a fragment of one or the product of its earlier exchanges, and the other a co-reactant, etchant, by-product or radical that it may meet. Such reactions run where doses overlap, and are only analogues of those on a surface. The reaction was listed by rule, so the same pair may react faster in another way, and its molecules may never have been made. Each is taken as a monomer, though some, such as BH3 and many of Al's, dimerise. Formulas show which atoms are joined, and no multiple bonds.", "method": {"program": "PySCF 2.15.1, in Gaussian basis sets with density fitting. Elements beyond Kr have scalar-relativistic core potentials, and lighter ones no relativity.", "search": "The learned potential OrbMol-v2 searched each molecule's shapes, conformers and spins. It sought the path from random guesses with the bonds half made, and by drawing the free molecules together, and followed each saddle down on both sides. Isomers of one complex are taken to interconvert freely.", "structures": "The lowest few forms of each molecule and the lowest path's saddles were relaxed in ωB97X-D3(BJ), in def2-TZVP with def2-SVP on C and H. So were that path's intermediates, and the reactants' complex and the deepest one where the potential binds them by over 34 kJ/mol, in one whole spin. That functional also gave the harmonic vibrations (by finite differences), the dipoles, the Mayer bond orders and the Hirshfeld charges, whose free atoms are spherical, spin-restricted Hartree–Fock ones.", "energies": "Single points on those structures in def2-TZVPD, with no counterpoise correction. ωB97M-V is the main method, and each molecule has the spin that is lowest in it. Open shells are unrestricted, and so is a singlet saddle, pair's complex or molecule with a partly filled d shell, where ωB97X-D3(BJ) finds that lower. Those states were tested for stability only in that functional, from which the others start. The d⁰ molecules of Cr, Ru and Os were tested too, unless a doubt says otherwise, but are taken as open shells only where all four functionals prefer that by 8 kJ/mol or more, since exact exchange favours it. Other singlet molecules are restricted and untested. r²SCAN has no exact exchange, and usually puts barriers too low. Spin–orbit coupling is left out, but for the levels of free O, OH and halogen atoms, which are from separate first-order PBE0 runs in our DFT code.", "thermal_terms": "Ideal gases at 1 bar, of rigid rotors with unscaled harmonic vibrations, each in one conformer. The entropy of modes under about 100 cm⁻¹ is damped by Grimme's formula. All the methods share these terms.", "rates": "Transition-state theory from the free reactants over each saddle, with Eckart's tunnelling. That is in series with their meeting, as hard spheres 5 Å across, and with the products' parting, by detailed balance with such a meeting (or for a single product, with its falling apart at kT/h). They're forward rates, in the limit of high pressure, with any complex in a steady state. An error of 10 kJ/mol changes one eightfold at 300 °C. The shared entropies' error can be tenfold too, and isn't in the spread."}, "known_errors": ["Against measurements on small molecules, ωB97M-V missed three of our five marks. Its reaction enthalpies are off by 7 kJ/mol on average (8%) in 27 cases with no transition metal, which passed, and by 20 (24%) in 14 with one, which missed. Its 16 rates of abstraction are off threefold on average, which passed. Its 12 other rates are off twentyfold, and their changes between like cases by 106%, which missed. The worst are its only two of transition metals: Ti(NMe2)4 with NH3 is ten million times too slow, for no known reason, and Fe(CO)4 with H2, which changes spin, 20,000 times too fast. Its 20 activation energies are off by 7 kJ/mol (42%), which missed. In that order CCSD(T), which lacks that Ti case, is off by 6%, 16%, elevenfold, eightfold and 21%. Four more cases have no calculated rate. Nearly all the rates are of silanes and germanes, and none is of Mo, W, Ru, Rh or Ir, nor of an exchange between centres, a silylation, an addition to an oxo or a transfer of O.", "In 47 random cases with a rate, most of them small, a separate search from other random starts gave one over ten times higher in 1 (2%), by 300,000 times, and over ten times lower in 2.", "DFT refines only the potential's lowest saddle for a stage, unless that fails. "], "molecules": {"Ru(MeCp)2": {"spin": "singlet", "reacting_bonds": ["C–H 1.10 Å, order 0.96"], "charges_e": ["Ru +0.30", "C -0.11"], "dipole_D": 0.61, "symmetry_number": 2}, "NH2": {"spin": "doublet", "dipole_D": 1.95, "symmetry_number": 2}, "Ru(cyclo[C(CH2)CHCHCHCH])(MeCp)": {"spin": "doublet", "charges_e": ["Ru +0.30"], "dipole_D": 0.42, "symmetry_number": 1}, "NH3": {"spin": "singlet", "reacting_bonds": ["N–H 1.01 Å, order 1.00"], "charges_e": ["N -0.33"], "dipole_D": 1.7, "symmetry_number": 3}}, "reaction_enthalpy_at_298_K_kJ_mol": {"ωB97M-V": -56.9, "PW6B95-D3(BJ)": -62.5, "PBE0-D3(BJ)": -60.7, "r²SCAN-D4": -65.5, "range": "8.6 kJ/mol, 14% of their mean size", "signs": "agree"}, "of_which_zero_point_kJ_mol": 3.4, "reaction_entropy_at_298_K_J_mol_K": 6.2, "ωB97M-V_reaction_free_energy_at_1_bar_kJ_mol": {"100 °C": -59.2, "200 °C": -59.9, "300 °C": -60.6, "400 °C": -61.4}, "paths": [{"whole_spin": "doublet", "tries": 224, "path": "The lowest found. A lower one may exist.", "stages": [{"saddle_between": "the reactants' complex and the products' complex, by descents on the potential, whose saddle is like this one", "imaginary_mode_cm-1": "1833i", "enthalpy_over_the_free_reactants_at_298_K_kJ_mol": {"ωB97M-V": 26.9, "PW6B95-D3(BJ)": 17.3, "PBE0-D3(BJ)": 11.0, "r²SCAN-D4": 3.8, "range": "23.1 kJ/mol, 157% of their mean size", "signs": "agree"}, "of_which_zero_point_kJ_mol": -1.5, "entropy_at_298_K_J_mol_K": -139.8, "parting": ["C–H 1.29 Å, order 0.60"], "forming": ["N–H 1.30 Å, order 0.48"], "charge_on_the_first_reactants_atoms_e": 0.06, "spin_on_them": 0.47, "structure_Å": "Ru 0.00 0.00 0.00; C -3.02 1.14 -0.63; H -3.26 0.87 0.61; H -3.60 2.05 -0.82; H -3.44 0.27 -1.16; C -1.55 1.29 -0.81; C -0.67 2.07 0.02; H -0.96 2.63 0.90; C 0.65 2.00 -0.54; H 1.53 2.50 -0.14; C 0.59 1.19 -1.71; H 1.43 0.95 -2.37; C -0.76 0.74 -1.88; H -1.14 0.12 -2.69; C -2.23 -2.32 0.75; H -2.33 -3.30 1.25; H -2.53 -2.45 -0.30; H -2.93 -1.62 1.23; C -0.81 -1.83 0.84; C 0.25 -2.15 -0.07; H 0.15 -2.75 -0.97; C 1.46 -1.55 0.42; H 2.44 -1.61 -0.05; C 1.15 -0.86 1.63; H 1.85 -0.30 2.25; C -0.25 -1.04 1.89; H -0.79 -0.66 2.76; N -3.32 0.81 1.91; H -2.31 0.90 2.07; H -3.69 1.75 2.11"}], "lowest_complexes_found": [{"what": "the reactants' complex", "enthalpy_over_the_free_reactants_at_298_K_kJ_mol": {"ωB97M-V": -9.1, "PW6B95-D3(BJ)": -8.0, "PBE0-D3(BJ)": -9.1, "r²SCAN-D4": -8.5, "range": "1.1 kJ/mol, 13% of their mean size", "signs": "agree"}, "entropy_at_298_K_J_mol_K": -100.2, "parting": ["C–H 1.10 Å, order 0.95"], "forming": ["N–H 2.63 Å, order 0.00"], "charge_on_the_first_reactants_atoms_e": 0.02, "spin_on_them": 0.01}]}], "rates": {"°C": [100, 200, 300, 400], "log10_rate_constant_cm3_per_molecule_and_s": {"ωB97M-V": [-16.6, -16.0, -15.5, -15.2], "PW6B95-D3(BJ)": [-15.4, -15.0, -14.7, -14.4], "PBE0-D3(BJ)": [-14.6, -14.4, -14.2, -14.0], "r²SCAN-D4": [-13.8, -13.7, -13.6, -13.5], "range": [2.8, 2.3, 1.9, 1.7]}, "ωB97M-V_log10_chance_per_collision": [-7.3, -6.8, -6.4, -6.0], "ωB97M-V_limited_at_300_°C_by": "a saddle", "ωB97M-V_tunnelling_factor_at_the_highest_saddle": [9.1, 3.8, 2.5, 1.9]}, "run_times": ["search over shapes, conformers and spins, with the learned potential OrbMol-v2, 2 runs (26 to 27 atoms): 186 to 239 s each on 16 vCPUs (AMD EPYC).", "ωB97X-D3(BJ) relaxations and vibrations, and single points in four functionals, in PySCF, 2 runs (26 to 27 atoms): 5,240 to 9,373 s each on 8 vCPUs (Intel Xeon).", "search over shapes, conformers and spins, with the learned potential OrbMol-v2, 2 runs (3 to 4 atoms): 9 to 12 s each on 4 vCPUs (AMD EPYC).", "ωB97X-D3(BJ) relaxations and vibrations, and single points in four functionals, in PySCF, 2 runs (3 to 4 atoms): 12 to 16 s each on 4 vCPUs (AMD EPYC).", "search for a reaction's path, with the learned potential OrbMol-v2, 2 runs (30 atoms): 1,686 to 1,771 s each on 16 vCPUs (AMD EPYC).", "ωB97X-D3(BJ) saddle search and vibrations, and single points in four functionals, in PySCF (30 atoms): 5,512 s on 16 vCPUs (AMD EPYC).", "ωB97X-D3(BJ) relaxation of a complex, its vibrations, and single points in four functionals, in PySCF (30 atoms): 6,765 s on 16 vCPUs (AMD EPYC)."]}